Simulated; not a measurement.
{"formula": "CmVS3", "space_group": "Pnma", "property": "Bader charges", "method": {"name": "r²SCAN, with Bader's analysis of the density", "program": "our DFT code", "known_error": "In our tests on over 100 crystals, our DFT code's and VASP's mean charges of an element differed by 0.01 e in the median, and by about 0.3 e at most, in perchlorates, where our DFT code's match a calculation with all the electrons."}, "notes": ["Sites are numbered by element in the order of the structure's list, and are given only where an element's atoms differ by 0.05 e or more.", "A Bader charge is not an oxidation state: in a salt it's usually smaller, and in an alloy it also counts how the atoms share the space.", "Our own script averages the atoms' charges, and gives any maximum of the density on a bond between two like atoms of a non-metal or metalloid to those atoms.", "The values leave out spin–orbit coupling.", "The remaining notes are on the crystal's structure and ground state.", "Nearly all the compounds of Cm from which the hull is built are copies of like elements' compounds, so a missing competing phase is likelier than usual.", "r²SCAN can choose the wrong magnetic order, or give one to a crystal that really has none."], "caution": "The crystal's structure or ground state is in some doubt; see the notes after the results.", "structure": {"cell": {"a": 7.7, "b": 3.759, "c": 13.029}, "sites": [["Cm", "4c", 0.0816, 0.25, 0.1688], ["V", "4c", 0.3582, 0.25, 0.9547], ["S", "4c", 0.1997, 0.25, 0.7907], ["S", "4c", 0.3357, 0.25, 0.5071], ["S", "4c", 0.4774, 0.25, 0.1154]], "relaxed_in": "r²SCAN", "starting_structure": "a guess, made by putting other elements into another crystal's structure, with its cell estimated from like compounds, by learned potentials and a fit to DFT's volumes"}, "values": {"mean_charges_e": {"Cm": 1.86, "V": 1.5, "S": -1.12}, "charges_of_unlike_sites_e": {"S1": -1.17, "S2": -1.12, "S3": -1.07}, "mean_basin_volumes_Å3": {"Cm": 18.4, "V": 9.6, "S": 22.1}}, "ground_state": {"method": "r²SCAN", "program": "our DFT code", "energy_above_hull_meV_per_atom": 17, "magnetic_order": "ferrimagnetic"}, "notes_on_the_results": {"notes": ["The remaining notes are on the crystal's structure and ground state.", "Without a U, the gap in r²SCAN of a compound with moments on an open d shell can be several times too narrow."]}, "run_times": {"this_property": ["Our DFT code, r²SCAN single point with Bader charges (20 atoms, 120 k-points, spin-polarised): 66 s on 16 vCPUs (Intel Xeon)."]}}